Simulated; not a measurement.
{"film": "amorphous In–Ga–Zn oxide (In:Ga:Zn = 2:1:1)", "defect": "one Cl in place of an O", "series": "Cl atoms in place of O in amorphous In–Ga–Zn oxide (In:Ga:Zn = 2:1:1), from site to site", "method": "Plane-wave PAW DFT in our DFT code, at the one k-point (¼, ¼, ¼) and at the film's own fixed lattice. r²SCAN found the structures, with the middle of a smooth cutoff at 330 eV in the searches and then at 540 eV. HSE06, DD-PBE0 and HISS are single points at those structures, at 510 eV. DD-PBE0 has 1/ε∞ = 0.267 of exact exchange, by the film's calculated ε∞, and HISS is a double range-separated hybrid. An even number of electrons was relaxed without spin, and then tested for a lower magnetic state in r²SCAN, but not in the hybrids. \"HSE06, relaxed\" is no single point, but has each structure converged again in HSE06. At each charge DFT relaxed starting structures about the site. Where a first round of those gave a form of the wanted sort, with an even number of electrons, a learned potential proposed more. The lowest form of that sort was taken, which needn't be the lowest in the cell. Where hops were searched, it then settled, step by step, into any lower minimum that it reaches with its charge kept, either over less than 0.2 eV or, if that minimum is no hop away, by a way no higher than its lowest hop. The film wasn't annealed about it. At +1 it's the ion Cl⁻ at the chosen O's site, or within 2.5 Å of it. At −1, r²SCAN searched for a form that traps two further electrons on metals, of which one lies within 4.2 Å of that site or of the ion. Where there is none, or the level (+1/−1) lies over the conduction edge, it's a shallow donor as far as this search shows, and any such trap is at most metastable. Its starts had the ion at or beside its site, so that form and level are for an ion that has had no time to diffuse away. Parting into a neutral vacancy and a distant ion is often lower, and is estimated apart, where both were calculated. That adds the vacancy's formation energy to that of the added ion that is its cell's lowest in r²SCAN, with no interaction or barrier. Charge 0 wasn't searched, since all three traps of one electron that we tested gave it to the band in a larger cell. A hop moves the defect by over 1.5 Å, or changes which anions are bonded to each other. It keeps its charge all the way, and in r²SCAN has a barrier back of at least 0.15 eV. Ways on which the charge leaves for a band weren't aimed at, and don't count. A move of under 2.5 Å counts only if the ion both loses a metal and gains one. Changing places with an O was hardly searched. A hop may only cross the void that it's in, and leaving that can take several times as much, so the lowest doesn't show how mobile it is. Its hops were aimed at places between the film's atoms. Most leave its own site vacant, though an O may move in. Those by way of a second vacancy, which may be far lower, weren't searched. A hop's barrier is r²SCAN's highest saddle over the start, with no zero-point energy or correction for images. Where it has several, those within 0.1 eV of that one were tested too, and some lower ones, as where its prefactor is large. Its rate adds the waiting time over any of them that lengthens the wait by a quarter or more in some method. An untested one may still be the slowest. A rate is along that one way, and counts no time in any minimum but the start. A hop's end may fall further. A single hop may be undone, so these aren't the activation energies of diffusion. Climbing-image nudged elastic bands (NEBs) ran towards the likeliest neighbouring minima. A saddle was sought at each hump, and any that converged was relaxed down both sides, until saddles, or NEBs with no hump, joined the two ends, or a few rounds had run. The lowest hops found are given, with each sort of end in turn. Rates are from harmonic transition-state theory with quantum modes and no thermal expansion, times Skodje and Truhlar's tunnelling factor for a parabolic barrier. A prefactor is one saddle's rate divided by exp(−barrier/kT), so it includes the zero-point energy, which the barrier leaves out. Every method's rate has r²SCAN's prefactor, in which any other mode within 15 cm⁻¹ of zero counts as 15. The modes are the whole cell's, at the lower cutoff. Structures and charges are r²SCAN's. A way that was still unjoined after a few rounds of NEBs was dropped, unless those put it under every joined hop, in which case more were run. In, Ga and Zn count as bonded to O, F or N within 2.65, 2.35 and 2.5 Å, and to Cl within 0.35 more. Two anions are bonded within 2.1 Å, or 2.3 with Cl. A metal's count of O leaves out an added O₂. Its bond to O is broken or made if it passes that length by 0.15 Å on both sides.", "film's_making": "The film is modelled by 8 cubic, periodic and stoichiometric cells of 171 atoms, with no surface and no hydrogen of their own. A learned potential cooled each from a melt, at 10 K/ps from 1,900 to 700 K, at no pressure. r²SCAN relaxed the cells to zero pressure, though a cube keeps a shear stress of about 1 GPa, and aged them: it put a vacancy (neutral, and +2) or a proton at each O, or a hydride beside each metal atom, relaxed, undid that and relaxed again, and kept any form that was over 0.04 eV lower with no O–O or metal–metal bond. A wider search can still find lower ones. A sputtered or ALD film isn't made so, and its structure may differ.", "known_errors": "At 14 sites of seven such defects in two compositions, r²SCAN's search was repeated with about twice the starts and paths. Two, of F and Cl in an O's place, found lower starts and hadn't ended. Of the others' 14 lowest barriers, eight stayed within 0.05 eV, and six fell, by 3 to 23%, so a lower hop is often missed. Converged again in cells four times as large, in r²SCAN at the lower cutoff, 13 barriers moved by 0.06 eV (root mean square; 4% of their mean), and one of them by about 20%. Another, which moves 26 atoms, didn't converge there. At the same structures, 94 r²SCAN barriers, none of them O₂'s, differed in VASP by 0.05 eV (root mean square; 4% of their mean), and the oxide ion's by 9%. Against the RPA at the same structures, 131 barriers of F, Cl, N₂ and the oxide ion differed by 8% in r²SCAN, 4% in HSE06, 5% in DD-PBE0 and 14% in HISS (root mean squares, over their mean of 1.3 eV). These defects' prefactors weren't tested, and nor was the harmonic approximation.", "lab_check": "We know of no measured barrier or rate that is surely this defect's, so these values are unchecked.", "cell": {"atoms": "In36 Ga18 Zn18 O99", "side_Å": 13.0, "film's_density_g/cm³": 6.1}, "site": "cell 4, site 132 (InGaZn2), an O that was chosen at random, apart from its cell's others", "charges": [{"charge": "+1", "start": {"it_is": "a chloride ion", "its_anions": [{"atom": "Cl", "its_metals_(and_how_many_O_each_has)": "Zn at 2.28 Å (4 O), In at 2.56 Å (5 O), Zn at 2.67 Å (4 O), Zn at 2.70 Å (4 O), In at 2.95 Å (4 O)", "Bader_charge_e": -0.66}]}, "search": "18 relaxations at neighbouring places, 20 NEBs and 17 saddles, some of which may be the same", "hops": [{"hop": "Cl moves to another place", "its_move_Å": 1.63, "its_metals": {"kept": "InZn", "lost": "InZn2", "gained": "In2"}, "from_its_site_at_the_start_and_the_end_Å": [1.9, 1.9], "an_O_ends_within_1_Å_of_where_it_was": false, "saddles_on_the_way": 3, "film's_change": {"furthest_move": "O by 2.99 Å", "move_over_0.5_Å": "6 O, 1 Cl, 3 In and 1 Zn", "bonds_broken": "6 In–O", "bonds_made": "7 In–O and 2 Zn–O"}, "saddle": {"its_unstable_mode_moves_most": "O", "its_anions": [{"atom": "Cl", "its_metals_(and_how_many_O_each_has)": "In at 2.46 Å (4 O), Zn at 2.54 Å (3 O), In at 2.57 Å (6 O)", "Bader_charge_e": -0.64}], "moving_O's_metals": "Zn at 1.92 Å (4 O), In at 2.14 Å (5 O), In at 2.28 Å (4 O), Zn at 2.30 Å (5 O)", "atoms_within_3.5_Å_of_the_moving_O_xyz": "O 0.00 0.00 0.00; Zn -0.02 0.77 -1.76; In 1.08 1.20 1.41; In 0.40 -2.02 -0.96; Zn -2.07 -0.78 -0.65; O -0.72 -0.90 -2.31; Cl 0.82 -1.97 1.46; Zn -1.33 -0.88 2.26; O -0.90 2.36 -1.17; O -0.15 0.37 3.09; O -2.87 -0.67 1.15; O 2.41 2.28 -0.09; O -1.53 -2.90 -0.60; O 1.41 1.71 -2.60; O 0.22 3.03 1.59", "imaginary_wavenumber_cm⁻¹": 62}, "end": {"it_is": "a chloride ion", "its_anions": [{"atom": "Cl", "its_metals_(and_how_many_O_each_has)": "In at 2.42 Å (4 O), Zn at 2.85 Å (4 O), In at 2.93 Å (6 O), In at 2.99 Å (4 O)", "Bader_charge_e": -0.66}]}, "end_over_the_start_eV": {"r²SCAN": 0.74, "HSE06": 0.74, "DD-PBE0": 0.75, "HISS": 0.8, "HSE06, relaxed": 0.72}, "barrier_eV": {"r²SCAN": 1.36, "HSE06": 1.3, "DD-PBE0": 1.31, "HISS": 1.38, "HSE06, relaxed": 1.29}, "barrier's_range_across_methods": {"eV": 0.1, "percent_of_their_mean": 7}, "zero-point_change_eV": 0.0, "rates": {"100 °C": {"prefactor_THz": 4.5, "log10_of_the_rate_per_second": {"r²SCAN": -5.7, "HSE06": -4.9, "DD-PBE0": -5.1, "HISS": -6.0, "HSE06, relaxed": -4.7}, "range_in_decades": 1.3}, "250 °C": {"prefactor_THz": 4.8, "log10_of_the_rate_per_second": {"r²SCAN": -0.4, "HSE06": 0.2, "DD-PBE0": 0.0, "HISS": -0.7, "HSE06, relaxed": 0.3}, "range_in_decades": 0.9}, "400 °C": {"prefactor_THz": 4.9, "log10_of_the_rate_per_second": {"r²SCAN": 2.5, "HSE06": 3.0, "DD-PBE0": 2.8, "HISS": 2.3, "HSE06, relaxed": 3.1}, "range_in_decades": 0.7}}}], "barriers_of_the_other_hops_that_were_found,_in_r²SCAN_at_the_lower_cutoff_eV": [1.39], "notes": ["r²SCAN's search also met a minimum 1.84 eV under the start, with the defect 4.3 Å away and 36 of the atoms moved by over 0.5 Å. That may be a gain of the film's own."]}], "note_on_the_runs": "A run of rough relaxations has up to four, with the time of all and the steps of the longest.", "run_times": ["rough r²SCAN relaxations of a search, in our DFT code, 5 runs (171 atoms): 665 to 1,741 s each on 4 vCPUs (AMD EPYC, AMD EPYC 9755, Intel Xeon).", "rough r²SCAN bands, with their saddles and descents, in our DFT code, 20 runs (171 atoms): 218 to 8,467 s each on 4 vCPUs (AMD EPYC, AMD EPYC 9755, Intel Xeon).", "r²SCAN saddle search and single point, in our DFT code (171 atoms): 661 s on 8 vCPUs (Intel Xeon).", "single points in HSE06, DD-PBE0, HISS, with the search for lower states, in our DFT code, 2 runs (171 atoms): 67 to 69 s each on one H100.", "HSE06 saddle search and single point, in our DFT code (171 atoms): 39 s on one H100.", "r²SCAN relaxation and single point, in our DFT code (171 atoms): 422 s on 8 vCPUs (Intel Xeon).", "HSE06 relaxation and single point, in our DFT code (171 atoms): 25 s on one H100.", "the whole cell's rough r²SCAN force constants, by finite differences, in our DFT code, 2 runs (171 atoms): 209 to 249 s each on one H100."]}